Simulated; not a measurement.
{"formula": "MnPd4Pt", "space_group": "Cmmm", "property": "Bader charges", "method": {"name": "r²SCAN, with Bader's analysis of the density", "program": "our DFT code", "known_error": "In our tests on over 100 crystals, our DFT code's and VASP's mean charges of an element differed by 0.01 e in the median, and by about 0.3 e at most, in perchlorates, where our DFT code's match a calculation with all the electrons."}, "notes": ["A Bader charge is not an oxidation state: in a salt it's usually smaller, and in an alloy it also counts how the atoms share the space.", "Our own script averages the atoms' charges, and gives any maximum of the density on a bond between two like atoms of a non-metal or metalloid to those atoms.", "Electrons between the atoms, as in an electride, count as an atom's unless the density has a maximum there.", "The values leave out spin–orbit coupling.", "The remaining notes are on the crystal's structure and ground state.", "r²SCAN can give a metal moments that are too large, or that the real one lacks, and can choose the wrong order."], "values": {"mean_charges_e": {"Mn": 1.04, "Pd": -0.13, "Pt": -0.54}, "mean_basin_volumes_Å3": {"Mn": 10.2, "Pd": 15.3, "Pt": 18.0}}, "structure": {"cell": {"a": 3.885, "b": 11.749, "c": 3.919}, "sites": [["Mn", "2a", 0, 0, 0], ["Pd", "4i", 0, 0.3363, 0], ["Pd", "4j", 0, 0.166, 0.5], ["Pt", "2c", 0.5, 0, 0.5]], "relaxed_in": "r²SCAN", "starting_structure": "a guess, made by putting other elements into another crystal's structure, and relaxing or resizing it with learned potentials"}, "ground_state": {"method": "r²SCAN", "program": "our DFT code", "energy_above_hull_meV_per_atom": 0, "magnetic_order": "ferromagnetic"}, "run_times": {"this_property": ["Our DFT code, r²SCAN single point with Bader charges (6 atoms, 972 k-points, spin-polarised): 85 s on 4 vCPUs (AMD EPYC)."]}}